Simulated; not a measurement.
{"reaction": "SiH2I2 + AlI3 → SiHI3 + AlHI2", "what": "Exchange of ligands in the gas: H on Si changes places with I on the Al of AlI3.", "about": "One reaction of two uncharged molecules in the gas. The first is a precursor for atomic layer or chemical vapour deposition, a fragment of one or the product of its earlier exchanges, and the other a co-reactant, etchant, by-product or radical that it may meet. Such reactions run where doses overlap, and are only analogues of those on a surface. The reaction was listed by rule, so the same pair may react faster in another way, and its molecules may never have been made. Each is taken as a monomer, though some, such as BH3 and many of Al's, dimerise. Formulas show which atoms are joined, and no multiple bonds.", "method": {"program": "PySCF 2.15.1, in Gaussian basis sets with density fitting. Elements beyond Kr have scalar-relativistic core potentials, and lighter ones no relativity.", "search": "The learned potential OrbMol-v2 searched each molecule's shapes, conformers and spins. It sought the path from random guesses with the bonds half made, and by drawing the free molecules together, and followed each saddle down on both sides. Isomers of one complex are taken to interconvert freely.", "structures": "The lowest few forms of each molecule and the lowest path's saddles were relaxed in ωB97X-D3(BJ), in def2-TZVP with def2-SVP on C and H. So were that path's intermediates, and the reactants' complex and the deepest one where the potential binds them by over 34 kJ/mol, in one whole spin. That functional also gave the harmonic vibrations (by finite differences), the dipoles, the Mayer bond orders and the Hirshfeld charges, whose free atoms are spherical, spin-restricted Hartree–Fock ones.", "energies": "Single points on those structures in def2-TZVPD, with no counterpoise correction. ωB97M-V is the main method, and each molecule has the spin that is lowest in it. Open shells are unrestricted, and so is a singlet saddle, pair's complex or molecule with a partly filled d shell, where ωB97X-D3(BJ) finds that lower. Those states were tested for stability only in that functional, from which the others start. The d⁰ molecules of Cr, Ru and Os were tested too, unless a doubt says otherwise, but are taken as open shells only where all four functionals prefer that by 8 kJ/mol or more, since exact exchange favours it. Other singlet molecules are restricted and untested. r²SCAN has no exact exchange, and usually puts barriers too low. Spin–orbit coupling is left out, but for the levels of free O, OH and halogen atoms, which are from separate first-order PBE0 runs in our DFT code.", "CCSD(T)": "On restricted Hartree–Fock orbitals with a frozen core, in def2-TZVPP, plus MP2's change on going to def2-QZVPP. It isn't extrapolated to a complete basis. Transition metals' outer s and p shells, and the d shells of Ga to Br and In to I, are correlated in these valence bases with no counterpoise correction, which overbinds their saddles and complexes (by up to 26 kJ/mol, or 39%, in a few tests in MP2).", "thermal_terms": "Ideal gases at 1 bar, of rigid rotors with unscaled harmonic vibrations, each in one conformer. The entropy of modes under about 100 cm⁻¹ is damped by Grimme's formula. All the methods share these terms.", "rates": "Transition-state theory from the free reactants over each saddle, with Eckart's tunnelling. That is in series with their meeting, as hard spheres 5 Å across, and with the products' parting, by detailed balance with such a meeting (or for a single product, with its falling apart at kT/h). They're forward rates, in the limit of high pressure, with any complex in a steady state. An error of 10 kJ/mol changes one eightfold at 300 °C. The shared entropies' error can be tenfold too, and isn't in the spread."}, "known_errors": ["Against measurements on small molecules, ωB97M-V missed three of our five marks. Its reaction enthalpies are off by 7 kJ/mol on average (8%) in 27 cases with no transition metal, which passed, and by 20 (24%) in 14 with one, which missed. Its 16 rates of abstraction are off threefold on average, which passed. Its 12 other rates are off twentyfold, and their changes between like cases by 106%, which missed. The worst are its only two of transition metals: Ti(NMe2)4 with NH3 is ten million times too slow, for no known reason, and Fe(CO)4 with H2, which changes spin, 20,000 times too fast. Its 20 activation energies are off by 7 kJ/mol (42%), which missed. In that order CCSD(T), which lacks that Ti case, is off by 6%, 16%, elevenfold, eightfold and 21%. Four more cases have no calculated rate. Nearly all the rates are of silanes and germanes, and none is of Mo, W, Ru, Rh or Ir, nor of an exchange between centres, a silylation, an addition to an oxo or a transfer of O.", "In 47 random cases with a rate, most of them small, a separate search from other random starts gave one over ten times higher in 1 (2%), by 300,000 times, and over ten times lower in 2.", "DFT refines only the potential's lowest saddle for a stage, unless that fails. "], "molecules": {"SiH2I2": {"spin": "singlet", "reacting_bonds": ["Si–H 1.48 Å, order 0.94"], "charges_e": ["Si +0.24"], "dipole_D": 0.84, "symmetry_number": 2}, "AlI3": {"spin": "singlet", "reacting_bonds": ["Al–I 2.43 Å, order 1.29"], "charges_e": ["Al +0.35"], "dipole_D": 0.01, "symmetry_number": 6}, "SiHI3": {"spin": "singlet", "reacting_bonds": ["Si–I 2.40 Å, order 1.21"], "charges_e": ["Si +0.20"], "dipole_D": 0.39, "symmetry_number": 3}, "AlHI2": {"spin": "singlet", "reacting_bonds": ["Al–H 1.57 Å, order 0.96"], "charges_e": ["Al +0.41"], "dipole_D": 0.61, "symmetry_number": 2}}, "reaction_enthalpy_at_298_K_kJ_mol": {"ωB97M-V": 62.8, "PW6B95-D3(BJ)": 62.8, "PBE0-D3(BJ)": 62.4, "r²SCAN-D4": 64.5, "CCSD(T)": 65.8, "range": "3.4 kJ/mol, 5% of their mean size", "signs": "agree"}, "of_which_zero_point_kJ_mol": -3.8, "reaction_entropy_at_298_K_J_mol_K": 3.7, "ωB97M-V_reaction_free_energy_at_1_bar_kJ_mol": {"100 °C": 61.4, "200 °C": 60.9, "300 °C": 60.4, "400 °C": 59.8}, "paths": [{"whole_spin": "singlet", "tries": 192, "path": "The lowest found. A lower one may exist.", "stages": [{"saddle_between": "the reactants' complex and the products' complex, by descents in DFT", "imaginary_mode_cm-1": "70i", "enthalpy_over_the_free_reactants_at_298_K_kJ_mol": {"ωB97M-V": 70.5, "PW6B95-D3(BJ)": 52.0, "PBE0-D3(BJ)": 49.6, "r²SCAN-D4": 63.7, "CCSD(T)": 67.4, "range": "20.9 kJ/mol, 34% of their mean size", "signs": "agree"}, "of_which_zero_point_kJ_mol": 1.5, "entropy_at_298_K_J_mol_K": -191.1, "parting": ["Si–H 1.86 Å, order 0.30", "Al–I 2.63 Å, order 0.63"], "forming": ["Si–I 2.54 Å, order 0.89", "Al–H 1.62 Å, order 0.60"], "other_bonds_between_the_two": ["Si–Al 3.02 Å, order 0.12"], "charge_on_the_first_reactants_atoms_e": -0.06, "structure_Å": "I 0.00 0.00 0.00; Si 1.13 1.72 -1.25; H 1.30 2.75 -0.21; H 0.84 0.51 -2.64; I 3.41 1.49 -2.02; Al -0.09 0.92 -3.90; I -0.36 3.22 -2.66; I 1.22 1.27 -5.94; I -2.23 -0.25 -3.89"}], "lowest_complexes_found": [{"what": "the reactants' complex", "enthalpy_over_the_free_reactants_at_298_K_kJ_mol": {"ωB97M-V": -40.6, "PW6B95-D3(BJ)": -48.2, "PBE0-D3(BJ)": -47.3, "r²SCAN-D4": -32.7, "range": "15.5 kJ/mol, 37% of their mean size", "signs": "agree"}, "entropy_at_298_K_J_mol_K": -164.0, "parting": ["Si–H 1.47 Å, order 0.93", "Al–I 2.47 Å, order 1.13"], "forming": ["Si–I 3.70 Å, order 0.07", "Al–H 3.40 Å, order 0.00"], "other_bonds_between_the_two": ["I–Al 2.73 Å, order 0.52"], "charge_on_the_first_reactants_atoms_e": 0.25}]}], "rates": {"°C": [100, 200, 300, 400], "log10_rate_constant_cm3_per_molecule_and_s": {"ωB97M-V": [-26.4, -24.3, -22.9, -22.0], "PW6B95-D3(BJ)": [-23.8, -22.3, -21.3, -20.5], "PBE0-D3(BJ)": [-23.5, -22.0, -21.0, -20.3], "r²SCAN-D4": [-25.5, -23.6, -22.3, -21.4], "CCSD(T)": [-26.0, -24.0, -22.7, -21.7], "range": [2.9, 2.3, 1.9, 1.7]}, "ωB97M-V_log10_chance_per_collision": [-16.7, -14.6, -13.3, -12.3], "ωB97M-V_limited_at_300_°C_by": "a saddle", "ωB97M-V_tunnelling_factor_at_the_highest_saddle": [1.0, 1.0, 1.0, 1.0]}, "run_times": ["search over shapes, conformers and spins, with the learned potential OrbMol-v2, 4 runs (4 to 5 atoms): 13 to 16 s each on 4 vCPUs (AMD EPYC).", "ωB97X-D3(BJ) relaxations and vibrations, and single points in four functionals, in PySCF, 2 runs (4 to 5 atoms): 118 to 134 s each on 4 vCPUs (AMD EPYC).", "ωB97X-D3(BJ) relaxations and vibrations, and single points in four functionals, in PySCF, 2 runs (4 to 5 atoms): 127 to 191 s each on 8 vCPUs (AMD EPYC).", "search for a reaction's path, with the learned potential OrbMol-v2, 2 runs (9 atoms): 98 to 275 s each on 16 vCPUs (AMD EPYC, Intel Xeon).", "ωB97X-D3(BJ) saddle search and vibrations, and single points in four functionals, in PySCF (9 atoms): 3,820 s on 16 vCPUs (Intel Xeon).", "ωB97X-D3(BJ) relaxation of a complex, its vibrations, and single points in four functionals, in PySCF (9 atoms): 965 s on 16 vCPUs (Intel Xeon).", "CCSD(T) in a triple-zeta basis, and MP2 in that and a quadruple-zeta one, in PySCF (9 atoms): 4,787 s on 32 vCPUs (AMD EPYC).", "CCSD(T) in a triple-zeta basis, and MP2 in that and a quadruple-zeta one, in PySCF, 4 runs (4 to 5 atoms): 106 to 501 s each on 8 vCPUs (AMD EPYC)."]}